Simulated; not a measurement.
{"property": "nucleation of a metal on a surface: a small cluster, flat against heaped", "metal": "In", "atoms": 3, "substrate": "monolayer WSe₂", "series": ["In clusters on monolayer WSe₂, by the number of atoms", "Clusters of 3 atoms on monolayer WSe₂, by the metal", "Clusters of 3 In atoms, by the substrate"], "slab": "It's one free-standing layer. Its cell has 48 atoms.", "method": "Plane-wave PAW DFT, with a dipole correction, a 2×2 k-mesh and 0.03 eV of Gaussian smearing, from which the energies are extrapolated to none. r²SCAN+rVV10 (cutoff 450 eV) chose the structures. PBEsol (420 eV) and rev-vdW-DF2 (420 eV) relaxed those again wherever they give a value, with no wider search. Each of these has its own lattice constant. In the DFT code each final energy had a search for lower electronic states with collinear spins, which doesn't try every magnetic order. There is no spin–orbit, zero-point or thermal term, and no vibrations were calculated. The free atom is in each method's lowest state, which needn't be the real atom's.", "search": "The learned potentials PET-MAD-S v1.6.0 and PET-OMat-S v1.0.0 (with D3) and a third one relaxed 370 random, grown and altered starts, and any that split or came within 4.3 Å of its periodic image was dropped. r²SCAN+rVV10 at 450 eV on a 1×1 k-mesh shifted off Γ began to relax 14 of their low structures, and went on with 8, of which 4 had the full settings. A potential also chose some of the relaxations' steps, but every structure here ends on DFT's own forces (at most 0.06 eV/Å, or 0.08 in the other relaxed methods).", "definitions": "A cluster is heaped if an atom sits on top of others, or stands over 1.2 Å above one and clearly further from the slab, so an upright one counts. Any other is called flat, and can be tilted, puckered or even three-dimensional. Either may be a saddle. One under which a bond of the slab has parted counts apart, as reacted. Reactions, alloying and defects weren't searched for. But for their difference, the energies are of the lower of flat and heaped, and a positive binding is a gain.", "known_errors": "This method missed our own marks against measurements. In r²SCAN+rVV10, dimers' binding on metals had a median error of 47% (0.09 eV; always guessing the measured median gives 34%), too strong in 6 of 14, with the right sign in 10 of 11 changes over 0.1 eV. Lone atoms' binding, nearly all on metals, had a median error of 26% (0.53 eV; always guessing the measured median gives 15%), too strong in 21 of 26, with the right sign in 48 of 62 changes over 0.1 eV. Whether the flat cluster of six is the lower gave the observed wetting in 50 of 59 pairs, and wrongly said 'wets' in 9 and 'does not wet' in 0, while guessing that metals alone are wetted gets 50. No nitride, silica or passivated face was among these. A search of twice the effort from another seed, on 25 random pairs of this sort, ended over 0.1 eV lower for 8 of 129 structures and as much higher for 1 (by at most 1.2 eV, or 11% of that one's binding against free atoms). It found 6 forms that the first hadn't, and missed 3. With a denser mesh (and a metal one layer thicker) or a wider sheet, the binding per atom of 12 clusters of four against free atoms moved by at most 0.09 eV (2%). Heaped less flat moved by at most 0.11 eV (10% of its mean size), but for one case whose new search missed the lowest heap, by 2.0 eV.", "energies_eV": {"heaped less flat, for the whole cluster (positive if flat is lower)": {"r²SCAN+rVV10": 0.3, "PBEsol": 0.31, "rev-vdW-DF2": 0.33}, "binding per atom, against lone adatoms": {"r²SCAN+rVV10": 0.51, "PBEsol": 0.5, "rev-vdW-DF2": 0.43}, "binding of the last atom, against a lone adatom": {"r²SCAN+rVV10": 0.93, "PBEsol": 0.93, "rev-vdW-DF2": 0.82}, "binding per atom, against free atoms": {"r²SCAN+rVV10": 1.42, "PBEsol": 1.47, "rev-vdW-DF2": 1.37}}, "agreement_on_the_sign": {"heaped less flat, for the whole cluster (positive if flat is lower)": "all 3 methods agree", "binding per atom, against lone adatoms": "all 3 methods agree"}, "structures_in_r²SCAN+rVV10": {"surface_cell_ang": [[13.2, 0.0], [6.6, 11.43]], "flat": {"shape": "planar", "raised_atoms": 0, "distances_between_neighbours_ang": [3.03, 3.05], "each_atom's_nearest_in_the_slab_ang": ["Se 3.10, Se 3.16", "Se 2.84", "Se 3.05, Se 3.27"], "heights_over_the_clean_slab's_highest_atom_but_H_ang": [2.66, 2.8, 2.68], "largest_move_of_a_slab_atom_but_H_ang": 0.04, "bader_charge_e": 0.56, "atoms'_Hirshfeld_moments_muB": [0.1, 0.4, 0.2], "moment_of_the_cell_muB": 1.0, "highest_filled_and_lowest_empty_level_on_the_mesh_from_the_vacuum_eV": [-3.71, -3.41], "binding_within_the_cluster_lifted_off_and_frozen_eV": 2.85, "binding_of_that_frozen_cluster_to_the_slab_eV": 1.42, "distance_to_its_periodic_image_ang": 7.8, "atoms_from_its_middle_ang": ["In -0.90 -2.61 -0.06", "In -0.79 0.44 0.09", "In 1.69 2.17 -0.03"], "nearest_slab_atoms_ang": ["Se -0.84 0.45 -2.75", "Se 0.80 3.29 -2.72", "Se -2.48 -2.40 -2.71", "Se 0.81 -2.40 -2.71", "Se 2.46 0.44 -2.70"]}, "heaped": {"shape": "planar", "raised_atoms": 1, "distances_between_neighbours_ang": [2.93, 2.94, 3.56], "each_atom's_nearest_in_the_slab_ang": ["Se 3.20, Se 3.34", "Se 5.37", "Se 3.10, Se 3.48"], "heights_over_the_clean_slab's_highest_atom_but_H_ang": [2.81, 5.12, 2.8], "largest_move_of_a_slab_atom_but_H_ang": 0.02, "bader_charge_e": 0.36, "atoms'_Hirshfeld_moments_muB": [0.7, 0.9, 0.7], "moment_of_the_cell_muB": 3.0, "highest_filled_and_lowest_empty_level_on_the_mesh_from_the_vacuum_eV": [-3.97, -3.52], "binding_within_the_cluster_lifted_off_and_frozen_eV": 3.15, "binding_of_that_frozen_cluster_to_the_slab_eV": 0.82, "distance_to_its_periodic_image_ang": 9.7, "atoms_from_its_middle_ang": ["In 1.77 0.26 -0.76", "In -0.05 0.20 1.54", "In -1.72 -0.46 -0.78"], "nearest_slab_atoms_ang": ["Se -0.76 -1.37 -3.58", "Se 0.88 1.49 -3.58", "Se 2.53 -1.37 -3.58", "Se -2.41 1.49 -3.57"]}}, "lone_adatom": {"binding_against_the_free_atom_eV": {"r²SCAN+rVV10": 0.91, "PBEsol": 0.98, "rev-vdW-DF2": 0.94}, "in_r²SCAN+rVV10": {"each_atom's_nearest_in_the_slab_ang": ["Se 2.96, Se 2.97"], "heights_over_the_clean_slab's_highest_atom_but_H_ang": [2.43], "largest_move_of_a_slab_atom_but_H_ang": 0.04, "bader_charge_e": 0.45, "atoms'_Hirshfeld_moments_muB": [0.3], "moment_of_the_cell_muB": 1.0, "highest_filled_and_lowest_empty_level_on_the_mesh_from_the_vacuum_eV": [-3.47, -3.2]}}, "free_atom's_unpaired_electrons": {"r²SCAN+rVV10": 1.0, "PBEsol": 1.0, "rev-vdW-DF2": 1.0, "HSE06+D3(BJ)": 1.0}, "clean_slab_in_r²SCAN+rVV10": {"band_edges_from_the_vacuum_on_a_3x3_mesh_through_Gamma_eV": [-5.35, -3.64]}, "other_runs": "Those of the lone adatom, the clean slab and the other references are in this pair's record of two atoms, and each smaller cluster's in its own.", "run_times": ["relaxations with a learned potential, and not DFT, 4 runs (51 atoms): 1 to 7 s each on one shared H100.", "search for a cluster's structures on the learned potential PET-MAD-S v1.6.0 (51 atoms): 198 s on 8 vCPUs (AMD EPYC).", "search for a cluster's structures on the learned potential PET-OMat-S v1.0.0 (51 atoms): 111 s on 8 vCPUs (Intel Xeon).", "r²SCAN+rVV10 points of a first look at a cluster, in the DFT code, 8 runs (51 atoms): 92 to 597 s each on 8 vCPUs (AMD EPYC, Intel Xeon).", "r²SCAN+rVV10 points of a first look at a cluster (first steps chosen on PET-MAD-S v1.6.0, corrected to them), in the DFT code, 2 runs (51 atoms): 108 to 199 s each on 8 vCPUs (AMD EPYC, Intel Xeon).", "r²SCAN+rVV10 points of a first look at a cluster (first steps chosen on PET-OMat-S v1.0.0, corrected to them), in the DFT code, 4 runs (51 atoms): 118 to 908 s each on 8 vCPUs (AMD EPYC, Intel Xeon).", "r²SCAN+rVV10 points that relax a cluster (first steps chosen on PET-OMat-S v1.0.0, corrected to them), in the DFT code, 3 runs (51 atoms): 160 to 246 s each on 8 vCPUs (AMD EPYC, Intel Xeon).", "r²SCAN+rVV10 points that relax a cluster (first steps chosen on PET-MAD-S v1.6.0, corrected to them), in the DFT code (51 atoms): 636 s on 8 vCPUs (Intel Xeon).", "r²SCAN+rVV10 points that relax a cluster, in the DFT code, 4 runs (51 atoms): 161 to 542 s each on 8 vCPUs (AMD EPYC).", "r²SCAN+rVV10 points that relax a cluster, with the search for lower states (first steps chosen on PET-MAD-S v1.6.0, corrected to them), in the DFT code (51 atoms): 842 s on 16 vCPUs (Intel Xeon).", "r²SCAN+rVV10 points that relax a cluster, with the search for lower states (first steps chosen on PET-OMat-S v1.0.0, corrected to them), in the DFT code, 2 runs (51 atoms): 302 to 407 s each on 16 vCPUs (AMD EPYC).", "r²SCAN+rVV10 points that relax a cluster, with the search for lower states, in the DFT code (51 atoms): 1,049 s on 16 vCPUs (Intel Xeon).", "PBEsol points that relax a cluster, with the search for lower states (first steps chosen on PET-MAD-S v1.6.0, corrected to them), in the DFT code (51 atoms): 350 s on 16 vCPUs (Intel Xeon).", "rev-vdW-DF2 points that relax a cluster, with the search for lower states (first steps chosen on PET-MAD-S v1.6.0, corrected to them), in the DFT code (51 atoms): 335 s on 16 vCPUs (AMD EPYC 9755).", "r²SCAN+rVV10 single points of a cluster lifted off its slab, with the search for lower states, in the DFT code, 2 runs (3 atoms): 133 to 206 s each on 8 vCPUs (Intel Xeon).", "PBEsol points that relax a cluster, with the search for lower states, in the DFT code (51 atoms): 455 s on 16 vCPUs (AMD EPYC 9755).", "rev-vdW-DF2 points that relax a cluster, with the search for lower states, in the DFT code (51 atoms): 847 s on 16 vCPUs (AMD EPYC)."]}